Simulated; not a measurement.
{"material": "Cmce Ga(001) on P-1 HfZrO₄(001) [baddeleyite (001)]", "family": "metals on semiconductors and insulators", "design": {"substrate": "HfZrO4", "film": "Ga", "fit": 1}, "method": "One abrupt interface between two stoichiometric slabs in vacuum, at 0 K, with the film strained to the substrate. Indices are on the axes of each space group's standard setting. Each crystal was relaxed beforehand in r²SCAN+rVV10 in VASP. The learned potential PET-MAD ranked its faces and endings, and with D3 chose the arrangement, and but for magnetic metals and some other magnets set the film's thinning and inner displacements and each slab's far face, which DFT holds as they are. r²SCAN+rVV10 in our DFT code (PAW, 480 eV, dipole correction) relaxed up to 6 Å on each side of the interface, and the same atoms of each slab alone, for up to three pairs of endings. The values are those of the pair with the highest work of separation less the cost of its two cuts, which is the potential's less what the bare slabs gain in DFT. Band edges are those of the unstrained bulk crystals in HSE06, plus any spin–orbit shift from r²SCAN in VASP, lined up by the atoms' potentials in each slab's middle, and followed to the interface along any field there.", "check_against_measurements": {"summary": "The barriers were compared with published measurements on 249 pairs, whatever face was measured and with a pair's two barriers related by its measured gap, and were 0.45 eV off for electrons and 0.53 for holes (root mean square), with the largest misses on wide gaps. Their differences between two substrates under one metal beat predicting none, though for electrons only narrowly without the gaps of over 5 eV, but those between two metals on one substrate didn't: they were 0.44 eV off against 0.38, though 70% of those measured at 0.2 eV or more had the right sign. The works were compared with those of 62 pairs, mostly from liquid drops on ceramics or glass and then raised by 28% (the median by which the solid metals' calculated surface energies exceed their liquids' measured surface tensions), and were 0.76 J/m² too high on average, most of all on nitrides, SiC and diamond, and their differences were worse than predicting none (1.04 against 0.54 J/m²). The dipole is unchecked. Where two metals' barriers were calculated to differ by 0.65 eV or more, the measured difference was typically a third of that, so a ranking of metals is the calculation's, and may not hold in real contacts. The 25 electron barriers that were calculated at 0.6 eV or less, with 1.5 eV or more for holes, were 0.5 eV too low on average. About a fifth of the library was added after this comparison: most of its magnets, ordered alloys and semimetals, every crystal of over 24 atoms, and those with Pr, Nd or a noble gas. Eleven electron barriers with those metals, seven of them Cr's, were then 0.77 eV off, or 0.43 without Cr on BN, which was 2.2 eV too low. Three more were stopped unfinished.", "properties": {"electron barrier": {"bar": "missed, with an error in a change of substrate of 0.63 eV, against a bar of 0.40 and 1.31 for predicting no change", "least_change_taken_as_resolved": "0.65 eV"}, "hole barrier": {"bar": "missed, with an error in a change of substrate of 0.80 eV, against a bar of 0.40 and 1.71 for predicting no change", "least_change_taken_as_resolved": "0.8 eV"}}, "failed": {"a barrier's change between two metals on one substrate": "an error of 0.44 eV, against a bar of 0.40 and 0.38 for predicting no change", "work of separation": "an error in a change of 1.04 J/m², against a bar of 0.45 and 0.54 for predicting no change"}}, "known_limit": "Against measurements of liquid metals on crystals with a gap, this method's works of separation did worse than predicting no change. They are those of ideal, clean faces, and can be many times the measured ones, above all on diamond, SiC and nitrides.", "warnings": ["HfZrO₄ is a small ordered cell, which stands for a crystal whose mixed atoms are usually disordered. Its gap and band edges may differ from a random one's by a few tenths of an eV.", "Nothing tests how far the two crystals would react in time, or whether this interface could be grown. Other faces, endings or oxygen contents can give very different values."], "caution": "Some of these results are doubtful; see the notes after them.", "substrate": {"formula": "HfZrO4", "space_group": "P-1", "lattice_lengths_A": [5.118, 5.194, 5.295], "face": "(001)", "cells_in_the_ending": 1, "outer_planes_before_relaxing": "O, HfO at 0.8 Å, ZrO at 1.5 Å, O₂ at 2.5 Å (the cut goes through a plane of O₂, and leaves it partly filled, with O)", "on_the_relaxed_bare_face": "each element's outermost atom lies at a depth of 0.0 Å for O, 0.9 Å for Hf and 1.1 Å for Zr", "hse06_gap_eV": 5.37, "r2scan_rvv10_gap_without_spin_orbit_coupling_eV": 4.29, "spin_orbit_coupling_included": true, "bare_ionisation_energy_eV": 8.36, "bare_electron_affinity_eV": 3.0}, "film": {"formula": "Ga", "space_group": "Cmce", "lattice_lengths_A": [4.465, 7.564, 4.483], "face": "(001)", "cells_in_the_ending": 1, "outer_planes_before_relaxing": "Ga, Ga at 0.8 Å, Ga at 2.2 Å, Ga at 3.0 Å", "note": "The lattice lengths are the unstrained crystal's, and the bare levels the strained film's.", "bare_work_function_eV": 4.22}, "fit": "5 cells of Ga(001) on 3 of HfZrO₄(001), with [010] along [110], in 79.7 Å² and 204 atoms; the film is strained by −1.8% and −3.8% in the plane and +2.8% along its normal", "values": {"electron_barrier_eV": 0.98, "hole_barrier_eV": 4.39, "work_of_separation_J_per_m2": 0.86, "shortest_distance_across_A": 1.95, "interface_dipole_eV": 0.25}, "standard_errors": {"work_of_separation_J_per_m2": 0.04, "electron_barrier_eV": 0.01, "hole_barrier_eV": 0.01, "interface_dipole_eV": 0.05, "shortest_distance_across_A": 0.02}, "definitions": {"electron_barrier_eV": "The substrate's conduction edge less the Fermi level.", "hole_barrier_eV": "The Fermi level less the substrate's valence edge.", "work_of_separation_J_per_m2": "The energy to part the interface into two relaxed slabs, with the film still strained.", "shortest_distance_across_A": "The shortest distance between an atom of the substrate and one of the film.", "interface_dipole_eV": "How far joining raises the film's levels against the substrate's, from where a common vacuum level puts them.", "standard_errors": "Rough allowances for tied endings, a field in a slab, charge in r²SCAN's bands or a semimetal's gap on the k-mesh. They aren't statistical, and leave out the method's own error."}, "search": ["the learned potential PET-MAD, with D3's dispersion, relaxed 32 placings of 2 pairs of endings, and has a work of separation of 0.88 J/m² for this one", "HfZrO₄ ends, before relaxing and in one cell of its face, in O, HfO at 0.8 Å, ZrO at 1.5 Å, O₂ at 2.5 Å (the cut goes through a plane of O₂, and leaves it partly filled, with O)", "Ga ends, before relaxing and in one cell of its face, in Ga, Ga at 0.8 Å, Ga at 2.2 Å, Ga at 3.0 Å", "HfZrO₄'s indices are on its ordered cell's axes, and its (001) is the (001) face of its parent baddeleyite"], "other_endings": ["in the same DFT with HfZrO₄ ending in O, ZrO at 0.8 Å, HfO at 1.6 Å, O₂ at 2.5 Å (the cut goes through a plane of O₂, and leaves it partly filled, with O), which ranks 0.02 J/m² behind: electron barrier 0.95 eV, hole barrier 4.42 eV, dipole +0.34 eV and work of separation 0.78 J/m², with a bare ionisation energy of 8.30 eV for HfZrO₄ and Ga–O nearest across (its joined cell's furthest atom, of Ga, moved 1.16 Å; less sure, for the start of a reaction or of mixing)", "another pair of endings ties with the first, in this ranking or in the potential's alone, so its values could have come first"], "bonding": "shortest distance across 1.95 Å (Ga–O, the film's atom first); contacts within 1.17 times their covalent radii and 0.7 Å of both atoms' shortest: Ga–O 6.3 per nm² at 1.95–2.03 Å, Ga–Hf 3.8 per nm² at 2.96–3.24 Å, Ga–Zr 1.3 per nm² at 3.17 Å", "structure": {"cell_A": [[5.131, 5.194, 0.0], [-10.224, 5.194, 0.0], [0.0, 0.0, 48.0]], "symbols": "O O Hf Zr O O O O Zr Hf O O O O Hf Zr O O O O Zr Hf O O O O Hf Zr O O O O Zr Hf O O O O Hf Zr O O O O Zr Hf O O O O Hf Zr O O O O Zr Hf O O O O Hf Zr O O O O Zr Hf O O O O Hf Zr O O O O Zr Hf O O O O Hf Zr O O O O Zr Hf O O O O Hf Zr O O O O Zr Hf O O O O Hf Zr O O O O Zr Hf O O O O Hf Zr O O O O Zr Hf O O O O Hf Zr O O O O Zr Hf O O Ga Ga Ga Ga Ga Ga Ga Ga Ga Ga Ga Ga Ga Ga Ga Ga Ga Ga Ga Ga Ga Ga Ga Ga Ga Ga Ga Ga Ga Ga Ga Ga Ga Ga Ga Ga Ga Ga Ga Ga Ga Ga Ga Ga Ga Ga Ga Ga Ga Ga Ga Ga Ga Ga Ga Ga Ga Ga Ga Ga", "substrate_atoms": 144, "positions_from_the_learned_potential_A": [[-7.0, 4.13, 6.94], [-4.64, 6.81, 7.26], [-3.1, 8.06, 7.86], [-0.73, 5.41, 8.07], [-4.34, 9.37, 8.6], [-2.3, 6.53, 9.0], [-7.08, 3.84, 9.52], [0.0, 6.17, 10.04], [-8.56, 5.0, 10.43], [-1.17, 7.61, 10.82], [-4.63, 8.74, 11.18], [-2.75, 6.52, 11.77], [-7.42, 3.97, 12.08], [-0.44, 6.96, 12.76], [-3.83, 8.03, 13.03], [-1.62, 5.44, 13.46], [-5.0, 9.55, 13.74], [-3.2, 6.57, 14.45], [-2.69, 9.06, 14.66], [-0.89, 6.09, 15.38], [-9.4, 5.0, 15.65], [-2.06, 7.6, 16.08], [-5.46, 3.48, 16.36], [-3.62, 6.49, 17.06], [-3.13, 9.14, 17.28], [-1.3, 6.95, 17.98], [-4.69, 8.02, 18.26], [-2.48, 5.43, 18.68], [-5.87, 4.34, 18.96], [-4.06, 6.56, 19.67], [-3.55, 9.05, 19.89], [-1.75, 6.08, 20.6], [-5.14, 4.99, 20.87], [-2.92, 7.59, 21.3], [-6.32, 3.47, 21.58], [-4.47, 6.48, 22.28], [-3.99, 9.13, 22.57], [-2.16, 6.96, 23.22], [-0.45, 8.03, 23.5], [-3.33, 5.43, 23.86], [-6.73, 4.33, 24.29], [-4.86, 6.55, 24.84], [-4.43, 9.08, 25.26], [-2.54, 6.14, 25.8], [-5.94, 5.04, 26.19], [-3.68, 7.59, 26.43], [-2.04, 8.73, 26.92], [0.18, 6.15, 27.43], [3.24, 4.13, 6.94], [0.47, 1.61, 7.26], [2.01, 2.87, 7.86], [-5.85, 5.41, 8.07], [0.77, 4.18, 8.6], [-7.42, 6.53, 9.0], [3.16, 3.84, 9.52], [-5.11, 6.17, 10.04], [1.68, 5.0, 10.43], [-6.29, 7.61, 10.82], [0.48, 3.55, 11.18], [-7.87, 6.52, 11.77], [2.82, 3.97, 12.08], [-5.56, 6.96, 12.76], [1.28, 2.84, 13.03], [-6.74, 5.44, 13.46], [0.11, 4.36, 13.74], [-8.32, 6.57, 14.45], [2.42, 3.87, 14.66], [-6.01, 6.09, 15.38], [0.84, 5.0, 15.65], [-7.18, 7.6, 16.08], [-5.45, 8.67, 16.36], [-8.74, 6.49, 17.06], [1.98, 3.94, 17.28], [-6.42, 6.95, 17.98], [0.41, 2.83, 18.26], [-7.6, 5.43, 18.68], [-5.86, 9.54, 18.96], [1.04, 1.37, 19.67], [1.56, 3.86, 19.89], [-6.87, 6.08, 20.6], [-5.13, 10.18, 20.87], [2.19, 2.4, 21.3], [-6.31, 8.66, 21.58], [0.63, 1.29, 22.29], [1.12, 3.93, 22.56], [-7.26, 6.92, 23.21], [-5.57, 8.02, 23.48], [-8.44, 5.43, 23.91], [3.48, 4.31, 24.24], [0.24, 1.36, 24.87], [0.72, 3.86, 25.29], [-7.65, 6.16, 25.85], [4.15, 4.99, 26.12], [1.35, 2.34, 26.52], [3.08, 3.47, 27.01], [-5.19, 6.65, 27.35], [-1.88, 4.13, 6.94], [0.48, 6.81, 7.26], [-3.11, 2.87, 7.86], [4.39, 5.41, 8.07], [-4.35, 4.18, 8.6], [-2.31, 1.34, 9.0], [-1.96, 3.84, 9.52], [-0.01, 0.97, 10.04], [-3.44, 5.0, 10.43], [-1.19, 2.41, 10.82], [-4.64, 3.55, 11.18], [2.37, 6.52, 11.77], [-2.3, 3.97, 12.08], [-0.45, 1.77, 12.76], [-3.84, 2.84, 13.03], [3.5, 5.44, 13.46], [-5.01, 4.36, 13.74], [1.92, 6.57, 14.45], [-2.7, 3.87, 14.66], [-0.9, 0.89, 15.38], [-4.28, 5.0, 15.65], [-2.07, 2.41, 16.08], [-0.34, 3.48, 16.36], [1.5, 6.49, 17.06], [-3.14, 3.94, 17.28], [-1.31, 1.76, 17.98], [-4.7, 2.83, 18.26], [2.64, 5.43, 18.68], [-0.75, 4.34, 18.96], [1.06, 6.56, 19.67], [-3.56, 3.86, 19.89], [3.37, 6.08, 20.6], [-0.02, 4.99, 20.87], [-2.93, 2.4, 21.3], [-1.21, 3.47, 21.58], [0.64, 6.48, 22.3], [-4.01, 3.93, 22.55], [-2.17, 1.74, 23.22], [-0.45, 2.81, 23.48], [1.75, 5.45, 23.9], [-1.56, 4.38, 24.16], [0.25, 6.6, 24.88], [-4.39, 3.89, 25.26], [2.57, 6.14, 25.83], [-0.92, 4.98, 26.11], [-3.68, 2.45, 26.55], [-1.93, 3.46, 26.81], [-0.03, 1.12, 27.39], [-2.2, 2.7, 41.0], [-0.54, 4.52, 41.06], [-3.91, 2.07, 39.0], [-0.42, 5.56, 38.39], [-2.84, 3.04, 36.75], [-1.23, 4.68, 35.96], [-3.79, 2.09, 34.47], [-0.3, 5.67, 33.6], [-2.81, 3.04, 32.16], [-1.24, 4.69, 31.1], [-2.91, 2.34, 29.68], [0.41, 5.78, 29.31], [-1.17, 6.86, 41.0], [-4.64, 3.48, 41.06], [-2.88, 6.22, 39.0], [-4.52, 4.52, 38.39], [-1.81, 7.2, 36.75], [-5.32, 3.64, 35.96], [-2.76, 6.24, 34.47], [-4.39, 4.62, 33.6], [-1.8, 7.16, 32.03], [-5.26, 3.62, 31.16], [-2.87, 6.29, 29.68], [-4.34, 4.29, 28.82], [-5.27, 5.82, 41.0], [-3.61, 7.63, 41.06], [-6.97, 5.18, 39.0], [-3.48, 8.67, 38.39], [-5.91, 6.16, 36.75], [-4.29, 7.8, 35.96], [-6.86, 5.2, 34.47], [-3.32, 8.72, 33.68], [-6.12, 6.0, 31.99], [-4.33, 7.59, 31.48], [-7.48, 5.77, 29.69], [-1.86, 8.54, 28.91], [-9.36, 4.78, 41.0], [-7.7, 6.6, 41.06], [-5.94, 9.34, 39.0], [-7.58, 7.64, 38.39], [-10.0, 5.12, 36.75], [-8.39, 6.76, 35.96], [-5.82, 9.36, 34.47], [-7.4, 7.69, 33.72], [-5.01, 10.07, 32.07], [1.55, 1.59, 31.67], [-4.52, 9.26, 29.56], [-6.29, 7.73, 28.57], [1.9, 3.74, 41.0], [3.55, 5.56, 41.06], [0.19, 3.11, 39.0], [-1.45, 1.4, 38.39], [1.25, 4.08, 36.75], [2.87, 5.72, 35.96], [0.3, 3.13, 34.47], [-1.3, 1.48, 33.68], [1.16, 4.09, 32.11], [2.86, 5.68, 31.35], [1.02, 3.26, 29.64], [-0.42, 1.24, 29.34]], "relaxed_positions_A": [[-7.0, 4.13, 6.94], [-4.64, 6.81, 7.26], [-3.1, 8.06, 7.86], [-0.73, 5.41, 8.07], [-4.34, 9.37, 8.6], [-2.3, 6.53, 9.0], [-7.08, 3.84, 9.52], [0.0, 6.17, 10.04], [-8.56, 5.0, 10.43], [-1.17, 7.61, 10.82], [-4.63, 8.74, 11.18], [-2.75, 6.52, 11.77], [-7.42, 3.97, 12.08], [-0.44, 6.96, 12.76], [-3.83, 8.03, 13.03], [-1.62, 5.44, 13.46], [-5.0, 9.55, 13.74], [-3.2, 6.57, 14.45], [-2.69, 9.06, 14.66], [-0.89, 6.09, 15.38], [-9.4, 5.0, 15.65], [-2.06, 7.6, 16.08], [-5.46, 3.48, 16.36], [-3.62, 6.49, 17.06], [-3.13, 9.14, 17.28], [-1.3, 6.95, 17.98], [-4.69, 8.02, 18.26], [-2.48, 5.43, 18.68], [-5.87, 4.34, 18.96], [-4.06, 6.56, 19.67], [-3.55, 9.05, 19.89], [-1.75, 6.08, 20.6], [-5.14, 4.99, 20.87], [-2.92, 7.59, 21.3], [-6.32, 3.47, 21.58], [-4.48, 6.47, 22.26], [-3.99, 9.13, 22.54], [-2.18, 6.96, 23.21], [-0.46, 8.03, 23.52], [-3.34, 5.42, 23.88], [-6.73, 4.33, 24.26], [-4.87, 6.56, 24.82], [-4.43, 9.08, 25.24], [-2.57, 6.13, 25.8], [-5.96, 5.05, 26.21], [-3.7, 7.59, 26.45], [-2.05, 8.72, 26.9], [0.14, 6.19, 27.41], [3.24, 4.13, 6.94], [0.47, 1.61, 7.26], [2.01, 2.87, 7.86], [-5.85, 5.41, 8.07], [0.77, 4.18, 8.6], [-7.42, 6.53, 9.0], [3.16, 3.84, 9.52], [-5.11, 6.17, 10.04], [1.68, 5.0, 10.43], [-6.29, 7.61, 10.82], [0.48, 3.55, 11.18], [-7.87, 6.52, 11.77], [2.82, 3.97, 12.08], [-5.56, 6.96, 12.76], [1.28, 2.84, 13.03], [-6.74, 5.44, 13.46], [0.11, 4.36, 13.74], [-8.32, 6.57, 14.45], [2.42, 3.87, 14.66], [-6.01, 6.09, 15.38], [0.84, 5.0, 15.65], [-7.18, 7.6, 16.08], [-5.45, 8.67, 16.36], [-8.74, 6.49, 17.06], [1.98, 3.94, 17.28], [-6.42, 6.95, 17.98], [0.41, 2.83, 18.26], [-7.6, 5.43, 18.68], [-5.86, 9.54, 18.96], [1.04, 1.37, 19.67], [1.56, 3.86, 19.89], [-6.87, 6.08, 20.6], [-5.13, 10.18, 20.87], [2.19, 2.4, 21.3], [-6.31, 8.66, 21.58], [0.63, 1.28, 22.27], [1.11, 3.93, 22.54], [-7.27, 6.93, 23.2], [-5.57, 8.02, 23.49], [-8.45, 5.43, 23.92], [3.48, 4.34, 24.19], [0.22, 1.37, 24.84], [0.7, 3.87, 25.25], [-7.68, 6.14, 25.83], [4.14, 5.0, 26.12], [1.33, 2.33, 26.51], [3.03, 3.47, 26.9], [-5.22, 6.66, 27.34], [-1.88, 4.13, 6.94], [0.48, 6.81, 7.26], [-3.11, 2.87, 7.86], [4.39, 5.41, 8.07], [-4.35, 4.18, 8.6], [-2.31, 1.34, 9.0], [-1.96, 3.84, 9.52], [-0.01, 0.97, 10.04], [-3.44, 5.0, 10.43], [-1.19, 2.41, 10.82], [-4.64, 3.55, 11.18], [2.37, 6.52, 11.77], [-2.3, 3.97, 12.08], [-0.45, 1.77, 12.76], [-3.84, 2.84, 13.03], [3.5, 5.44, 13.46], [-5.01, 4.36, 13.74], [1.92, 6.57, 14.45], [-2.7, 3.87, 14.66], [-0.9, 0.89, 15.38], [-4.28, 5.0, 15.65], [-2.07, 2.41, 16.08], [-0.34, 3.48, 16.36], [1.5, 6.49, 17.06], [-3.14, 3.94, 17.28], [-1.31, 1.76, 17.98], [-4.7, 2.83, 18.26], [2.64, 5.43, 18.68], [-0.75, 4.34, 18.96], [1.06, 6.56, 19.67], [-3.56, 3.86, 19.89], [3.37, 6.08, 20.6], [-0.02, 4.99, 20.87], [-2.93, 2.4, 21.3], [-1.21, 3.47, 21.58], [0.64, 6.48, 22.27], [-4.01, 3.93, 22.53], [-2.18, 1.75, 23.21], [-0.46, 2.83, 23.49], [1.74, 5.45, 23.91], [-1.57, 4.4, 24.13], [0.23, 6.6, 24.86], [-4.4, 3.9, 25.24], [2.54, 6.14, 25.81], [-0.91, 5.01, 26.12], [-3.67, 2.47, 26.57], [-1.92, 3.46, 26.77], [-0.06, 1.11, 27.37], [-2.13, 2.65, 40.94], [-0.47, 4.46, 41.0], [-3.83, 2.01, 38.95], [-0.34, 5.5, 38.34], [-2.77, 2.99, 36.7], [-1.15, 4.63, 35.91], [-3.72, 2.03, 34.41], [-0.2, 5.61, 33.49], [-2.64, 3.01, 32.12], [-1.14, 4.7, 31.09], [-2.95, 2.29, 29.67], [0.46, 5.73, 29.28], [-1.09, 6.8, 40.94], [-4.56, 3.43, 41.0], [-2.8, 6.17, 38.95], [-4.44, 4.47, 38.34], [-1.73, 7.14, 36.7], [-5.25, 3.59, 35.91], [-2.68, 6.19, 34.41], [-4.29, 4.55, 33.52], [-1.69, 7.18, 32.0], [-5.13, 3.6, 31.15], [-2.78, 6.29, 29.63], [-4.26, 4.34, 28.79], [-5.19, 5.76, 40.94], [-3.53, 7.58, 41.0], [-6.9, 5.13, 38.95], [-3.41, 8.62, 38.34], [-5.83, 6.1, 36.7], [-4.21, 7.75, 35.91], [-6.78, 5.15, 34.41], [-3.21, 8.66, 33.61], [-6.0, 5.96, 31.9], [-4.25, 7.59, 31.43], [-7.55, 5.72, 29.54], [-1.82, 8.55, 28.9], [-9.29, 4.73, 40.94], [-7.63, 6.54, 41.0], [-5.86, 9.28, 38.95], [-7.5, 7.58, 38.34], [-9.93, 5.07, 36.7], [-8.31, 6.71, 35.91], [-5.75, 9.3, 34.41], [-7.28, 7.62, 33.64], [-4.87, 10.05, 32.08], [1.67, 1.54, 31.62], [-4.65, 9.25, 29.54], [-6.42, 7.79, 28.52], [1.97, 3.69, 40.94], [3.63, 5.5, 41.0], [0.26, 3.05, 38.95], [-1.38, 1.35, 38.34], [1.33, 4.03, 36.7], [2.95, 5.67, 35.91], [0.38, 3.07, 34.41], [-1.19, 1.4, 33.61], [1.33, 4.01, 32.09], [2.97, 5.64, 31.29], [1.05, 3.27, 29.6], [-0.43, 1.32, 29.33]], "largest_force_eV_per_A": 0.071}, "notes_on_the_results": {"warnings": ["HfZrO₄'s bare levels, and so the dipole, are those of its partly filled plane, and may be far from a real surface's. So may the line-up, where the crystals hardly bond.", "The joined cell has rearranged, moving an atom of Ga in Ga by 1.5 Å, and another search could end elsewhere."]}, "run_times": ["structure search with the learned potential PET-MAD and D3 (204 atoms): 404 s on 16 vCPUs (AMD EPYC).", "r²SCAN+rVV10 potentials and edges of a bulk crystal in our DFT code (12 atoms): 6 s on 16 vCPUs (AMD EPYC).", "HSE06 band edges of a bulk crystal in our DFT code (12 atoms): 9 s on 16 vCPUs (AMD EPYC).", "r²SCAN+rVV10 relaxation of a slab in our DFT code, 5 runs (60 to 204 atoms): 89 to 936 s each on 16 vCPUs (AMD EPYC, Intel Xeon).", "r²SCAN+rVV10 single point of a slab in our DFT code, 2 runs (204 atoms): 436 to 565 s each on 60 vCPUs (Intel Xeon).", "r²SCAN+rVV10 single point of a slab in our DFT code, 3 runs (60 to 144 atoms): 75 to 332 s each on 16 vCPUs (AMD EPYC, Intel Xeon)."]}